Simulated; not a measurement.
{"title": "Ordered monolayers of R–SiMe₂(NMe₂) (R = undecyl) on 4H-SiC(0001), with one OH on each top Si atom", "method": "Plane-wave PAW DFT in VASP 6.6.1, at 0 K with no vibrations. rev-vdW-DF2 relaxed the structures, and r²SCAN+rVV10, optB88-vdW and BEEF-vdW are single points on those. The three vdW-DFs use VASP's recommended PAW datasets at 500 eV, and r²SCAN+rVV10 harder ones at 600 eV. The single points have real-space projectors, a dipole correction and on a metal a finer mesh of k-points than the relaxations. Smearing is Gaussian, of 0.15 eV on a metal and otherwise 0.03, and energies are extrapolated to none. At each density, rigid molecules with extended chains were packed from random starts, the learned potential PET-MAD-S with D3 relaxed and varied the best of those, and DFT relaxed the lowest few. The free molecule is the lowest of up to four conformers, with its chain extended.", "known_errors": "This kind of calculation missed our marks against measured monolayers, each of which was compared at its measured density, or else at the one with the lowest energy per molecule. For 33 layers the change of work function was off by 0.5 to 0.6 eV (69 to 87%, by the functional), mostly too negative, which is about as poor as guessing one value. Only 8 of those were measured from a clean face, and there rev-vdW-DF2 was off by 0.4 eV (56%). The tilts of 22 were off by 23° (109%), mostly too large. The thicknesses of 13 were off by 18%, and the densities of 18 by 19%, both mostly too small. The energies are unchecked. A second, harder search of 55 random layers found a packing over 0.1 eV lower for 3 of them, by up to 0.3 eV (16%). It moved their changes of work function, which depend strongly on the packing, by about 0.14 eV (12%) on average, and by up to 1.6 eV. Finer k-points moved 16 layers' energies by at most 0.02 eV (0.3% on average). The layer is a perfect crystal with at most three molecules in its cell, on a flat face. So small a cell can space the heads unevenly, which overstates a layer's crowding. A real layer has disordered chains, domains and pinholes, and may rebuild the face, as thiolates do on Cu, Ag and Au by binding adatoms. The search started from the stated form of the head, with acidic protons free to move, so another form may be lower. No barrier to forming the layer, or to its falling apart, was calculated. The energies leave out the entropy that a gas loses on binding, and any solvent, so they don't by themselves say which density forms. ", "face": {"name": "4H-SiC(0001), with one OH on each top Si atom", "made": "The slab was cut from the bulk crystal, with 4 bilayers and an H-capped back. The lowest bilayer and its H are held. The best arrangements from annealing with the learned potential PET-MAD-S were at most 0.01 eV lower in DFT. It keeps the lattice constants of r²SCAN+rVV10, and was relaxed again in each layer's own cell.", "reference": "In some cells the clean face takes another form, which in rev-vdW-DF2 lowers its energy by 0.17 eV per nm², and changes its work function by +0.25 eV. The energies and changes of work function all count from that form, whose gain per area and vacuum level are from runs in one such cell.", "caveat": "The full, ordered layer is an idealised ending. It ends on a hexagonally stacked bilayer, which is one of this polytype's two sorts of terrace."}, "molecule": {"formula": "C₁₅H₃₅NSi", "smiles": "CN(C)[Si](C)(C)CCCCCCCCCCC", "R": "undecyl"}, "equation": "O–H* + R–SiMe₂(NMe₂) → O–SiMe₂R* + HNMe₂", "notation": "* marks what is on the face, and a negative energy is downhill from the clean face and the gas. A tilt is from the face's normal, and the thickness runs from the clean face's highest atom to each molecule's highest, both other than H, and is averaged over the cell's molecules. The change of work function is that of the vacuum level over the face, against that under the slab. It leaves out band bending.", "layers": [{"molecules_per_nm²": 3.05, "area_per_molecule_Å²": 32.8, "molecules_in_the_cell": 1, "k_points": "3×3", "energy_of_the_equation_per_molecule_eV": {"rev-vdW-DF2": -0.81, "r²SCAN+rVV10": -0.87, "optB88-vdW": -1.29, "BEEF-vdW": -0.52}, "energy_per_area_in_rev-vdW-DF2_eV_per_nm²": -2.5, "change_of_work_function_eV": {"rev-vdW-DF2": -0.56, "r²SCAN+rVV10": -0.53, "optB88-vdW": -0.55, "BEEF-vdW": -0.54}, "tilt_of_each_tail_degrees": [45], "thickness_Å": 11.2, "gauche_bonds_within_the_cell's_tails": 1, "each_molecule's_bonds_to_the_face_Å": ["Si–O 1.69"], "packings_relaxed_with_the_potential": 80, "DFT's_other_packings_above_it_eV_per_molecule": [0.0, 0.03]}, {"molecules_per_nm²": 2.44, "area_per_molecule_Å²": 40.9, "molecules_in_the_cell": 1, "k_points": "2×3", "energy_of_the_equation_per_molecule_eV": {"rev-vdW-DF2": -0.75, "r²SCAN+rVV10": -0.86, "optB88-vdW": -1.24, "BEEF-vdW": -0.43}, "energy_per_area_in_rev-vdW-DF2_eV_per_nm²": -1.8, "change_of_work_function_eV": {"rev-vdW-DF2": -0.49, "r²SCAN+rVV10": -0.46, "optB88-vdW": -0.48, "BEEF-vdW": -0.47}, "tilt_of_each_tail_degrees": [61], "thickness_Å": 8.8, "gauche_bonds_within_the_cell's_tails": 0, "each_molecule's_bonds_to_the_face_Å": ["Si–O 1.68"], "packings_relaxed_with_the_potential": 80, "DFT's_other_packings_above_it_eV_per_molecule": [0.03, 0.08]}, {"molecules_per_nm²": 2.04, "area_per_molecule_Å²": 49.1, "molecules_in_the_cell": 1, "k_points": "2×3", "energy_of_the_equation_per_molecule_eV": {"rev-vdW-DF2": -0.91, "r²SCAN+rVV10": -0.99, "optB88-vdW": -1.38, "BEEF-vdW": -0.72}, "energy_per_area_in_rev-vdW-DF2_eV_per_nm²": -1.9, "change_of_work_function_eV": {"rev-vdW-DF2": -0.22, "r²SCAN+rVV10": -0.2, "optB88-vdW": -0.21, "BEEF-vdW": -0.2}, "tilt_of_each_tail_degrees": [64], "thickness_Å": 8.4, "gauche_bonds_within_the_cell's_tails": 0, "each_molecule's_bonds_to_the_face_Å": ["Si–O 1.68"], "packings_relaxed_with_the_potential": 80, "DFT's_other_packings_above_it_eV_per_molecule": [0.02, 0.19]}], "between_the_densities": {"molecules_per_nm²_with_the_lowest_energy_per_molecule": {"rev-vdW-DF2": 2.04, "r²SCAN+rVV10": 2.04, "optB88-vdW": 2.04, "BEEF-vdW": 2.04}, "one_density_is_within_0.05_eV_of_the_lowest_in_every_method": true, "energy_of_each_added_molecule_eV": {"from 2.04 to 2.44 per nm²": {"rev-vdW-DF2": 0.1, "r²SCAN+rVV10": -0.2, "optB88-vdW": -0.5, "BEEF-vdW": 1.0}, "from 2.44 to 3.05 per nm²": {"rev-vdW-DF2": -1.0, "r²SCAN+rVV10": -0.9, "optB88-vdW": -1.5, "BEEF-vdW": -0.9}}, "note": "An added molecule's energy is a small difference between two layers, which magnifies their errors several times."}, "structure_of_one_layer": {"molecules_per_nm²": 3.05, "cell_Å": [[-5.326, 3.075, 0.0], [0.0, -6.15, 0.0], [0.0, 0.0, 48.0]], "atoms_Å": ["C -2.66 1.54 2.10 held", "H -2.66 1.54 1.00 held", "Si -1.78 -3.08 2.73 held", "C -1.77 -3.08 4.62", "Si -2.66 1.54 5.26", "C -2.66 1.54 7.15", "Si -0.89 -4.62 7.80", "C -0.89 -4.61 9.71", "Si -2.68 -4.62 10.28", "O -2.73 -4.66 11.93", "H -3.52 0.99 12.26", "C 0.00 -0.00 2.10 held", "H 0.00 0.00 1.00 held", "Si -4.44 -1.54 2.73 held", "C -4.44 -1.54 4.62", "Si -0.00 0.00 5.26", "C -5.33 3.08 7.14", "Si -3.56 -3.07 7.79", "C -3.56 -3.08 9.69", "Si -5.32 -3.06 10.39", "O -5.26 -3.02 12.05", "C -2.66 -1.54 2.10 held", "H -2.66 -1.54 1.00 held", "Si -1.78 0.00 2.73 held", "C -1.78 0.00 4.62", "Si -2.66 -1.54 5.26", "C -2.66 -1.54 7.15", "Si -0.88 -1.53 7.79", "C -0.86 -1.52 9.69", "Si -2.64 -1.56 10.27", "O -2.47 -1.65 11.93", "H -3.23 -2.09 12.37", "C 0.00 -3.08 2.10 held", "H 0.00 -3.07 1.00 held", "Si -4.44 1.54 2.73 held", "C -4.44 1.54 4.63", "Si -0.00 -3.08 5.26", "C -5.33 -0.00 7.15", "Si -3.55 -0.01 7.78", "C -3.54 -0.02 9.67", "Si -5.31 -0.00 10.27", "O -5.17 0.04 11.93", "H -0.66 -2.71 12.36", "Si -0.10 0.14 13.73", "C 1.38 1.03 14.48", "C -1.56 1.09 14.42", "C -0.23 -1.59 14.48", "C -0.50 -1.65 16.00", "C 0.75 -1.53 16.90", "C 0.35 -1.26 18.35", "C -0.08 0.19 18.61", "C -0.89 0.36 19.89", "C -1.31 1.80 20.17", "C -2.20 1.94 21.40", "C -2.63 3.38 21.69", "C -3.53 3.52 22.91", "C -3.96 4.96 23.18", "H 1.13 1.21 15.54", "H 2.32 0.46 14.46", "H 1.55 2.02 14.03", "H -2.51 0.55 14.31", "H -1.67 2.07 13.95", "H -1.37 1.23 15.50", "H -1.09 -2.05 13.98", "H 0.65 -2.21 14.24", "H -1.23 -0.87 16.28", "H -0.99 -2.61 16.24", "H 1.33 -2.47 16.82", "H 1.42 -0.73 16.54", "H -0.48 -1.94 18.62", "H 1.18 -1.52 19.03", "H -0.69 0.55 17.76", "H 0.82 0.84 18.64", "H -1.80 -0.28 19.82", "H -0.31 -0.03 20.75", "H -0.41 2.43 20.28", "H -1.85 2.20 19.28", "H -3.10 1.32 21.27", "H -1.67 1.54 22.28", "H -3.15 3.79 20.80", "H -1.73 4.01 21.83", "H -4.42 2.88 22.78", "H -3.00 3.11 23.80", "H -3.08 5.61 23.36", "H -4.50 5.38 22.32", "H -4.62 5.03 24.06"]}, "run_times": ["rev-vdW-DF2 relaxation of a molecule in VASP, with the learned potential PET-MAD-S choosing the steps, 4 runs (52 atoms): 470 to 799 s each on 32 vCPUs (AMD EPYC).", "single points of a molecule in VASP, in rev-vdW-DF2, optB88-vdW, BEEF-vdW (52 atoms): 465 s on 32 vCPUs (AMD EPYC).", "single points of a molecule in VASP, in r²SCAN+rVV10 (52 atoms): 652 s on 32 vCPUs (AMD EPYC).", "rev-vdW-DF2 relaxation of a molecule in VASP, with the learned potential PET-MAD-S choosing the steps (10 atoms): 458 s on 8 vCPUs (AMD EPYC).", "single points of a molecule in VASP, in rev-vdW-DF2, optB88-vdW, BEEF-vdW (10 atoms): 708 s on 8 vCPUs (AMD EPYC).", "single points of a molecule in VASP, in r²SCAN+rVV10 (10 atoms): 599 s on 8 vCPUs (AMD EPYC).", "search over packings with the learned potential PET-MAD-S and D3, 3 runs (86 to 108 atoms): 637 to 654 s each on 16 vCPUs (AMD EPYC, Intel Xeon).", "rev-vdW-DF2 relaxation in VASP, with the learned potential PET-MAD-S choosing the steps, 14 runs (55 to 108 atoms): 224 to 616 s each on 32 vCPUs (AMD EPYC, Intel Xeon).", "rev-vdW-DF2 relaxation in VASP, with the learned potential PET-MAD-S choosing the steps, 2 runs (44 atoms): 315 to 324 s each on 16 vCPUs (AMD EPYC).", "single points in VASP, in rev-vdW-DF2, optB88-vdW, BEEF-vdW, 5 runs (55 to 108 atoms): 317 to 655 s each on 32 vCPUs (AMD EPYC, Intel Xeon).", "single points in VASP, in r²SCAN+rVV10, 6 runs (44 to 108 atoms): 300 to 892 s each on 32 vCPUs (AMD EPYC, Intel Xeon).", "single points in VASP, in rev-vdW-DF2, with spin, 3 runs (86 to 108 atoms): 305 to 495 s each on 32 vCPUs (AMD EPYC).", "single points in VASP, in rev-vdW-DF2, optB88-vdW, BEEF-vdW (44 atoms): 379 s on 16 vCPUs (Intel Xeon)."]}